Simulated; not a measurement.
{"property": "how strain changes a point defect's energies", "host": "rutile SnO2", "formula": "SnO2", "defect": "As on a site of Sn", "symbol": "As_Sn", "method": "Plane-wave PAW DFT, in a supercell of 120 sites with one k-point away from Γ, Gaussian smearing of 0.01 eV and no symmetry, at 0 K and without vibrations, dispersion or spin–orbit coupling. Each charge starts from its own lowest site, structure and spin, which a search of many sites, rebonded shapes and random moves had found in r²SCAN and HSE06, without strain. HSE06 relaxed the atoms to 0.005 eV/Å without strain, and to 0.01 at each strain of the series. DD-r²SCAN and r²SCAN each moved the atoms again, without strain. Each method has its own lattice and elastic constants, and its cutoff's middle is 510 eV in HSE06, 570 eV in DD-r²SCAN and 570 eV in r²SCAN. DD-r²SCAN is a dielectric-dependent global hybrid on r²SCAN, whose 24.3% of exact exchange is the inverse of r²SCAN's optical permittivity. G₀W₀ gives only the slope of the host's gap, on r²SCAN's orbitals and lattice and among 4×4×4 k-points, and warned that its gap or screening isn't converged. Each relaxed cell was searched for lower electronic states. A strained one starts from the unstrained structure and magnetic order, so another form may come lower under strain. Dipoles come from the stress less the perfect supercell's, averaged over the defect's own symmetry. Charged formation energies have Kumagai and Oba's correction, with r²SCAN's static permittivity and its slope in the strain. Their dipoles take the band edge's own slope, in place of the program's estimated offset.", "known_error": "Against measurements, and as a share of their mean size, HSE06 missed the volumes of 12 dopants in Si, Ge, GaAs and diamond by 20% on average, the pressure shifts of 16 levels in Si, Ge, GaAs and InP by 19%, and the traceless dipoles of 6 defects in Si and diamond by 26%, with every clear sign right. Most of those levels' shifts are largely the band's own. No other host was checked, and so no oxide or nitride.", "definitions": "Strain and stress are positive in tension. The conventional cell's a lies along x and its b in the plane of x and y, and tensors are listed as xx, yy, zz, yz, xz and xy. The elastic dipole is minus the formation energy's slope in the strain, with the atoms' chemical potentials fixed. The relaxation volume is that energy's slope in the pressure, where 1 Å³ is 6.24 meV/GPa. It's the crystal's change of volume at a fixed number of sites. An atom's listed neighbours are only its nearest, and may leave out bonds that are over about a tenth longer. A charged defect's values depend on where its electrons go, and have the Fermi level tied to the valence band's top unless they name the conduction band. Where a strain splits either edge, dipoles and slopes take its mean, while the series takes the highest valence state and the lowest conduction one. Under biaxial strain the crystal is a film on the named plane with a free face, and under uniaxial stress a bar along the named direction with free sides, both by linear elasticity. The values hold only for the printed form and its copies under the host's symmetry. Any form on an unlike site or along an unlike bond wasn't strained, though it can lie close in energy and have slopes of the other sign.", "notes": [], "host_crystal": {"space_group": "P4_2/mnm", "a_b_c_Å": {"HSE06": [4.755, 4.755, 3.188], "DD-r²SCAN": [4.721, 4.721, 3.172], "r²SCAN": [4.76, 4.76, 3.201]}, "volume_per_atom_Å3": {"HSE06": 12.01, "DD-r²SCAN": 11.78, "r²SCAN": 12.08}, "bulk_modulus_GPa": {"HSE06": 206, "DD-r²SCAN": 227, "r²SCAN": 203}, "elastic_constants_in_HSE06_GPa": {"C11": 259, "C12": 173, "C13": 155, "C33": 454, "C44": 101, "C66": 206}, "band_gap_eV": {"HSE06": 2.94, "DD-r²SCAN": 4.32, "r²SCAN": 1.78}, "gap_under_pressure_meV_per_GPa": {"HSE06": 55.0, "DD-r²SCAN": 53.7, "r²SCAN": 53.5, "G₀W₀": 69.0}, "dipole_to_add_per_unit_charge_for_the_conduction_band_in_HSE06_eV": [10.5, 10.5, 15.2, 0.0, 0.0, 0.0]}, "states": [{"charge": 1, "net_spin_μB": 0, "structure_in_HSE06": {"point_group_within_0.1_Å": "mmm", "in_words": "One As has 6 O at 1.87 to 1.89 Å, and lies on a site of Sn, which in the perfect crystal has 6 neighbours at a mean 2.06 Å.", "nearest_atoms_Å": ["As 0.00 0.00 0.00", "O -0.86 0.86 1.41", "O 0.86 -0.86 -1.41", "O 0.86 -0.86 1.41", "O -0.86 0.86 -1.41", "O -1.33 -1.34 0.00", "O 1.33 1.34 0.00"]}, "Bader_charges_and_volumes_in_HSE06": "As +2.90 e and 6.3 Å³; the perfect host's O -1.32 e and 13.1 Å³; the perfect host's Sn +2.64 e and 9.8 Å³", "elastic_dipole_eV": {"HSE06": [-12.7, -12.7, -17.7, 0.0, 0.0, -3.5], "DD-r²SCAN": [-14.1, -14.1, -18.9, 0.0, 0.0, -3.4], "r²SCAN": [-12.4, -12.4, -16.7, 0.0, 0.0, -3.2]}, "relaxation_volume_Å3": {"HSE06": -10.5, "DD-r²SCAN": -10.6, "r²SCAN": -10.4}, "relaxation_volume_with_the_Fermi_level_at_the_conduction_band_Å3": {"HSE06": -1.7, "DD-r²SCAN": -2.0, "r²SCAN": -1.8}, "slopes_of_the_formation_energy": {"meV_per_%_of_biaxial_strain": {"(0 0 1)": {"HSE06": 133, "DD-r²SCAN": 152, "r²SCAN": 132}}, "meV_per_%_of_strain_under_uniaxial_stress": {"[1 0 0]": {"HSE06": 28, "DD-r²SCAN": 30, "r²SCAN": 26}}}}], "agreement_of_the_methods": "Each of the defect's volumes and slopes has 3 methods. Of the 4 that aren't close to zero, they agree on every sign, and their range is a median 12% of the largest size.", "series_in_HSE06": {"hydrostatic_pressure": {"volume_change_%": [-1.5, 0.0, 1.5], "pressure_GPa": [3.22, 0.0, -2.96], "band_gap_eV": [3.117, 2.944, 2.778], "charge_+1": {"change_in_formation_energy_meV": [-208, 0, 194], "the_same_at_the_conduction_band_meV": [-35, 0, 27], "mean_distance_from_As_to_its_6_nearest_O_Å": [1.866, 1.874, 1.883]}}, "biaxial_strain_on_(0 0 1)": {"strain_%": [-2.0, -1.0, 0.0, 1.0, 2.0], "stress_GPa": [-6.99, -3.38, 0.0, 3.14, 6.02], "volume_change_per_unit_strain": 1.32, "band_gap_eV": [3.184, 3.058, 2.944, 2.844, 2.76], "rise_of_the_valence_top_beyond_its_mean_slope_meV": [-8, -2, 0, -2, -9], "charge_+1": {"change_in_formation_energy_meV": [-308, -142, 0, 117, 206], "the_same_at_the_conduction_band_meV": [-68, -29, 0, 17, 22], "mean_distance_from_As_to_its_6_nearest_O_Å": [1.862, 1.868, 1.874, 1.88, 1.886]}}, "uniaxial_stress_along_[1 0 0]": {"strain_%": [-1.0, 0.0, 1.0], "stress_GPa": [-1.34, 0.0, 1.36], "volume_change_per_unit_strain": 0.27, "band_gap_eV": [2.968, 2.944, 2.923], "charge_+1": {"change_in_formation_energy_meV": [-30, 0, 26], "the_same_at_the_conduction_band_meV": [-6, 0, 4], "mean_distance_from_As_to_its_6_nearest_O_Å": [1.873, 1.874, 1.875]}}}, "run_times": ["HSE06 relaxation and search for lower states of the perfect supercell, in the DFT code (120 atoms): 27 s on one H200.", "HSE06 relaxation and search for lower states, in the DFT code (120 atoms): 35 s on one H200.", "HSE06 relaxations and searches for lower states under strain of the perfect supercell, in the DFT code, 2 runs (120 atoms): 42 to 43 s each on one H200.", "HSE06 relaxations and searches for lower states under strain of the perfect supercell, in the DFT code (120 atoms): 67 s on one H100.", "HSE06 relaxations and searches for lower states under strain, in the DFT code (120 atoms): 177 s on one H200.", "DD-r²SCAN relaxation and search for lower states of the perfect supercell, in the DFT code (120 atoms): 31 s on one H200.", "DD-r²SCAN relaxation and search for lower states, in the DFT code (120 atoms): 34 s on one H200.", "r²SCAN relaxation and search for lower states of the perfect supercell, in the DFT code (120 atoms): 69 s on 8 vCPUs (AMD EPYC).", "r²SCAN relaxation and search for lower states, in the DFT code (120 atoms): 134 s on 8 vCPUs (AMD EPYC)."]}